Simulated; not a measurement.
{"property": "segregation of a dopant, solute or vacancy to a planar fault", "host": "Mo", "host_structure": "bcc", "fault": "coherent twin boundary on (1 1 2)", "guest": "interstitial H", "series": ["Interstitials at the coherent twin boundary on (1 1 2) in bcc Mo"], "definition": "A segregation energy is that of the cell with the guest at a site, less that with it at the reference, 6.8 Å from the fault's middle. A negative one means that the fault binds the guest. The crystal is mirrored across the boundary.", "method": "r²SCAN, with plane waves and PAW, in a fixed periodic cell of 168 sites, in which the faults lie 18 Å apart and the guest 8.9 Å from its images. The learned potential PET-MAD, which knows no charge, relaxed 20 starts, in the empty spheres near the fault and far from it. r²SCAN relaxed every atom from 5 starts, among them the potential's lowest forms, keeping each start's symmetry, with each grain's centre held sideways. The plane waves faded out smoothly about a cutoff of 510 eV, with Gaussian smearing of 0.2 eV, and energies are taken to zero width. It was relaxed on 4×4×1 k-points, and its energy is on 7×7×2. The DFT code's search for lower electronic states ran on each final structure, on the coarser mesh, and included magnetic ones. PBEsol and RPBE repeated the main sites as single points on r²SCAN's structures, at 480 and 480 eV. The structures were scaled by 0.993 for PBEsol and 1.008 for RPBE, which brings the pure host to that functional's own volume. There is no spin–orbit coupling, and no vibration or temperature. Neighbours are listed out to 3.33 Å, or to 1.22 times the nearest one's distance if that is more.", "known_errors": "These segregation energies haven't been checked against measurements. Wider or longer cells, or denser k-meshes, moved the energies of ten substitutional solutes in nonmagnetic elemental metals by 0.005 eV (5%) on average, and at most by 0.02. Larger cells weren't tried in compounds. A search with three times the starts and no symmetry changed one of 13 cases drawn at random, none of them an interstitial, by over 0.01 eV. That was Ni in TiN, by 0.06, which can leave its site in several directions. A metal's expansion is an estimate, corrected by the finer mesh's stress and a guessed stiffness, and can differ by 0.05 Å from its relaxed structure's.", "segregation_energy_on_the_lowest_site_found_in_the_fault's_own_layers_eV": {"r2SCAN": -0.55, "PBEsol": -0.581, "RPBE": -0.514}, "agreement": "The methods agree on the sign. They span 0.067, or 12% of their mean size.", "sites": [{"height_ang": 0.0, "segregation_energy_eV": {"r2SCAN": -0.55, "PBEsol": -0.581, "RPBE": -0.514}, "r2SCAN": {"neighbours_ang": "2 Mo at 1.957, 2 Mo at 2.010, 1 Mo at 2.071, 1 Mo at 2.456, 1 Mo at 3.116", "bader_charge_e": -0.49, "segregation_on_the_coarser_mesh_eV": -0.568}}, {"height_ang": 0.0, "segregation_energy_eV": {"r2SCAN": -0.314}, "r2SCAN": {"neighbours_ang": "2 Mo at 1.848, 1 Mo at 1.853, 1 Mo at 1.879, 4 Mo at 2.914", "bader_charge_e": -0.55, "segregation_on_the_coarser_mesh_eV": -0.324}}, {"height_ang": -0.96, "segregation_energy_eV": {"r2SCAN": -0.233}, "r2SCAN": {"neighbours_ang": "2 Mo at 1.845, 2 Mo at 1.858, 1 Mo at 2.830, 1 Mo at 2.857, 1 Mo at 2.906, 1 Mo at 2.924", "bader_charge_e": -0.55, "segregation_on_the_coarser_mesh_eV": -0.239}}, {"height_ang": -4.86, "segregation_energy_eV": {"r2SCAN": -0.013}, "r2SCAN": {"neighbours_ang": "4 Mo at 1.833, 1 Mo at 2.843, 2 Mo at 2.853, 1 Mo at 2.873", "bader_charge_e": -0.56, "segregation_on_the_coarser_mesh_eV": -0.017}}, {"height_ang": -6.78, "role": "the reference", "stands_at_eV": 0.0, "r2SCAN": {"neighbours_ang": "4 Mo at 1.835, 1 Mo at 2.845, 2 Mo at 2.859, 1 Mo at 2.865", "bader_charge_e": -0.56}}], "relaxation_volume_at_the_reference_from_the_cell's_pressure_r2SCAN_ang3": 3.0, "clean_fault_r2SCAN": {"energy_mJ_per_m2": 637, "expansion_along_the_normal_ang": 0.07, "volume_for_each_site_ang3": 15.7}, "perfect_crystal_r2SCAN": {"space_group": "Im-3m (229)", "unstrained_cell_to_which_the_indices_refer": {"a_ang": 3.151, "b_ang": 3.151, "c_ang": 3.151, "alpha": 90.0, "beta": 90.0, "gamma": 90.0}, "bulk_modulus_at_fixed_shape_and_sites_GPa": 272}, "structures_r2SCAN": {"about": "The atoms are those nearest the guest, in Å from it, with z along the fault's normal.", "cell_ang": [[0.0, -8.912, 0.0], [8.186, 4.456, 0.0], [0.0, 0.0, 36.151]], "at_a_height_of_0.0_ang": ["H 0.000 0.000 0.000", "Mo -1.360 0.200 -1.393", "Mo -1.360 0.200 1.393", "Mo 1.441 0.199 -1.386", "Mo 1.441 0.199 1.386", "Mo -0.375 -2.037 0.000", "Mo -0.387 2.425 0.000", "Mo 2.356 -2.040 0.000", "Mo 0.513 -2.033 -2.619", "Mo 0.513 -2.033 2.619", "Mo 2.345 2.428 0.000", "Mo 0.512 2.423 -2.617", "Mo 0.512 2.423 2.617", "Mo -3.122 -2.028 0.000", "Mo -0.410 0.197 -3.909", "Mo -0.410 0.197 3.909", "Mo -3.118 2.419 0.000", "Mo -2.216 -2.034 -2.617", "Mo -2.216 -2.034 2.617", "Mo -2.218 2.427 -2.619", "Mo -2.218 2.427 2.619", "Mo -4.054 0.196 -1.363", "Mo -4.054 0.196 1.363", "Mo 2.322 0.196 -3.909", "Mo 2.322 0.196 3.909", "Mo 3.244 -2.032 -2.615", "Mo 3.244 -2.032 2.615", "Mo -1.312 -4.261 -1.356", "Mo -1.312 -4.261 1.356", "Mo 3.244 2.425 -2.616"], "at_the_reference": ["H 0.000 0.000 0.000", "Mo -0.466 0.574 1.679", "Mo 1.419 0.575 -1.011", "Mo 0.468 -1.744 0.329", "Mo -1.421 0.572 -1.012", "Mo 0.453 2.791 0.318", "Mo -2.286 -1.684 0.322", "Mo 2.291 0.551 1.621", "Mo -0.456 -1.684 -2.272", "Mo -2.277 2.782 0.320", "Mo -3.183 0.552 1.611", "Mo -1.355 -1.680 2.896", "Mo 3.186 -1.677 0.316", "Mo -0.456 2.782 -2.264", "Mo 2.273 -1.678 -2.261", "Mo 1.375 -1.679 2.897", "Mo 0.452 0.554 -3.551", "Mo 3.185 2.782 0.319", "Mo 1.378 2.782 2.896", "Mo -1.360 2.786 2.902", "Mo 2.278 2.786 -2.266", "Mo -3.187 -1.678 -2.263", "Mo 0.451 0.552 4.194", "Mo -1.369 -3.908 -0.975", "Mo -2.281 0.553 -3.555", "Mo -0.453 -3.915 1.616", "Mo -2.283 0.552 4.190", "Mo 3.187 0.555 -3.552"]}, "run_times": ["r²SCAN relaxation of the perfect crystal, in the DFT code (1 atoms): 13 s on 8 vCPUs (AMD EPYC).", "a search of a boundary's structures on the learned potential PET-MAD (28 atoms): 36 s on 16 vCPUs (Intel Xeon).", "r²SCAN relaxation of a fault, with single points of it and of the perfect crystal, in the DFT code, in which at least one calculation stopped for want of memory (28 atoms): 1,728 s on 16 vCPUs (AMD EPYC).", "a search of a guest's sites and forms on the learned potential PET-MAD (168 atoms): 37 s on 16 vCPUs (Intel Xeon).", "r²SCAN runs of the wide cell without a guest, in the DFT code, 2 runs (168 atoms): 182 to 1,948 s each on 16 vCPUs (AMD EPYC).", "r²SCAN relaxation and single point of a guest at one site, in the DFT code, 5 runs (169 atoms): 119 to 154 s each on one H100.", "PBEsol search for the perfect crystal's volume, in the DFT code (1 atoms): 5 s on 8 vCPUs (AMD EPYC).", "PBEsol single points on r²SCAN's structures, in the DFT code, 2 runs (169 atoms): 50 to 59 s each on one H100.", "RPBE search for the perfect crystal's volume, in the DFT code (1 atoms): 6 s on 8 vCPUs (AMD EPYC).", "RPBE single points on r²SCAN's structures, in the DFT code, 2 runs (169 atoms): 52 to 59 s each on one H100."]}